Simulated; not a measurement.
{"material": "Fm-3m CoSi₂(111) on I4₁/amd HfSiO₄(101)", "family": "metals on semiconductors and insulators", "design": {"substrate": "HfSiO4", "film": "CoSi2", "fit": 1}, "method": "One abrupt interface between two stoichiometric slabs in vacuum, at 0 K, with the film strained to the substrate. Indices are on the axes of each space group's standard setting. Each crystal was relaxed beforehand in r²SCAN+rVV10 in VASP. The learned potential PET-MAD ranked its faces and endings, and with D3 chose the arrangement, and but for magnetic metals and some other magnets set the film's thinning and inner displacements and each slab's far face, which DFT holds as they are. r²SCAN+rVV10 in our DFT code (PAW, 480 eV, dipole correction) relaxed up to 6 Å on each side of the interface, and the same atoms of each slab alone, for up to three pairs of endings. The values are those of the pair with the highest work of separation less the cost of its two cuts, which is the potential's less what the bare slabs gain in DFT. Band edges are those of the unstrained bulk crystals in HSE06, plus any spin–orbit shift from r²SCAN in VASP, lined up by the atoms' potentials in each slab's middle, and followed to the interface along any field there.", "check_against_measurements": {"summary": "The barriers were compared with published measurements on 249 pairs, whatever face was measured and with a pair's two barriers related by its measured gap, and were 0.45 eV off for electrons and 0.53 for holes (root mean square), with the largest misses on wide gaps. Their differences between two substrates under one metal beat predicting none, though for electrons only narrowly without the gaps of over 5 eV, but those between two metals on one substrate didn't: they were 0.44 eV off against 0.38, though 70% of those measured at 0.2 eV or more had the right sign. The works were compared with those of 62 pairs, mostly from liquid drops on ceramics or glass and then raised by 28% (the median by which the solid metals' calculated surface energies exceed their liquids' measured surface tensions), and were 0.76 J/m² too high on average, most of all on nitrides, SiC and diamond, and their differences were worse than predicting none (1.04 against 0.54 J/m²). The dipole is unchecked. Where two metals' barriers were calculated to differ by 0.65 eV or more, the measured difference was typically a third of that, so a ranking of metals is the calculation's, and may not hold in real contacts. The 25 electron barriers that were calculated at 0.6 eV or less, with 1.5 eV or more for holes, were 0.5 eV too low on average. About a fifth of the library was added after this comparison: most of its magnets, ordered alloys and semimetals, every crystal of over 24 atoms, and those with Pr, Nd or a noble gas. Eleven electron barriers with those metals, seven of them Cr's, were then 0.77 eV off, or 0.43 without Cr on BN, which was 2.2 eV too low. Three more were stopped unfinished.", "properties": {"electron barrier": {"bar": "missed, with an error in a change of substrate of 0.63 eV, against a bar of 0.40 and 1.31 for predicting no change", "least_change_taken_as_resolved": "0.65 eV"}, "hole barrier": {"bar": "missed, with an error in a change of substrate of 0.80 eV, against a bar of 0.40 and 1.71 for predicting no change", "least_change_taken_as_resolved": "0.8 eV"}}, "failed": {"a barrier's change between two metals on one substrate": "an error of 0.44 eV, against a bar of 0.40 and 0.38 for predicting no change", "work of separation": "an error in a change of 1.04 J/m², against a bar of 0.45 and 0.54 for predicting no change"}}, "known_limit": "Against measurements of liquid metals on crystals with a gap, this method's works of separation did worse than predicting no change. They are those of ideal, clean faces, and can be many times the measured ones, above all on diamond, SiC and nitrides.", "warnings": ["Nothing tests how far the two crystals would react in time, or whether this interface could be grown. Other faces, endings or oxygen contents can give very different values."], "substrate": {"formula": "HfSiO4", "space_group": "I4_1/amd", "lattice_lengths_A": [6.557, 6.557, 5.963], "face": "(101)", "cells_in_the_ending": 1, "outer_planes_before_relaxing": "Hf, O₃ at 0.4 Å, SiO at 1.1 Å, SiO at 2.2 Å", "on_the_relaxed_bare_face": "each element's outermost atom lies at a depth of 0.0 Å for O, 0.2 Å for Hf and 0.8 Å for Si", "hse06_gap_eV": 7.29, "r2scan_rvv10_gap_without_spin_orbit_coupling_eV": 6.06, "spin_orbit_coupling_included": true, "bare_ionisation_energy_eV": 7.26, "bare_electron_affinity_eV": -0.03}, "film": {"formula": "CoSi2", "space_group": "Fm-3m", "lattice_lengths_A": [5.308, 5.308, 5.308], "face": "(111)", "cells_in_the_ending": 1, "outer_planes_before_relaxing": "Si, Co at 0.8 Å, Si at 1.5 Å", "on_the_relaxed_bare_face": "each element's outermost atom lies at a depth of 0.0 Å for Si and 0.6 Å for Co", "note": "The lattice lengths are the unstrained crystal's, and the bare levels the strained film's.", "bare_work_function_eV": 5.2}, "fit": "7 cells of CoSi₂(111) on 3 of HfSiO₄(101), with [1-21] along [010], in 87.2 Å² and 264 atoms; the film is strained by +1.2% and +0.9% in the plane and −0.6% along its normal", "values": {"electron_barrier_eV": 3.87, "hole_barrier_eV": 3.42, "work_of_separation_J_per_m2": 1.16, "shortest_distance_across_A": 1.8, "interface_dipole_eV": 1.36}, "standard_errors": {}, "definitions": {"electron_barrier_eV": "The substrate's conduction edge less the Fermi level.", "hole_barrier_eV": "The Fermi level less the substrate's valence edge.", "work_of_separation_J_per_m2": "The energy to part the interface into two relaxed slabs, with the film still strained.", "shortest_distance_across_A": "The shortest distance between an atom of the substrate and one of the film.", "interface_dipole_eV": "How far joining raises the film's levels against the substrate's, from where a common vacuum level puts them."}, "search": ["the learned potential PET-MAD, with D3's dispersion, relaxed 32 placings, and has a work of separation of 1.16 J/m² for this one", "HfSiO₄ ends, before relaxing and in one cell of its face, in Hf, O₃ at 0.4 Å, SiO at 1.1 Å, SiO at 2.2 Å", "CoSi₂ ends, before relaxing and in one cell of its face, in Si, Co at 0.8 Å, Si at 1.5 Å"], "other_endings": [], "bonding": "shortest distance across 1.80 Å (Si–O, the film's atom first); contacts within 1.17 times their covalent radii and 0.7 Å of both atoms' shortest: Si–O 3.4 per nm² at 1.80–1.81 Å, Co–Hf 3.4 per nm² at 2.69–3.06 Å, Si–Hf 4.6 per nm² at 2.84–3.29 Å", "structure": {"cell_A": [[-3.9, 5.271, 0.0], [-8.737, -10.542, 0.0], [0.0, 0.0, 46.08]], "symbols": "Hf O O O O Si Si O O O O Hf Hf O O O O Si Si O O O O Hf Hf O O O O Si Si O O O O Hf Hf O O O O Si Si O O O O Hf Hf O O O O Si Si O O O O Hf Hf O O O O Si Si O O O O Hf Hf O O O O Si Si O O O O Hf Hf O O O O Si Si O O O O Hf Hf O O O O Si Si O O O O Hf Hf O O O O Si Si O O O O Hf Hf O O O O Si Si O O O O Hf Hf O O O O Si Si O O O O Hf Hf O O O O Si Si O O O O Hf Hf O O O O Si Si O O O O Hf Hf O O O O Si Si O O O O Hf Si Co Si Si Co Si Si Co Si Si Co Si Si Co Si Si Co Si Si Co Si Si Co Si Si Co Si Si Co Si Si Co Si Si Co Si Si Co Si Si Co Si Si Co Si Si Co Si Si Co Si Si Co Si Si Co Si Si Co Si Si Co Si Si Co Si Si Co Si Si Co Si Si Co Si Si Co Si Si Co Si Si Co Si", "substrate_atoms": 180, "positions_from_the_learned_potential_A": [[-2.62, -1.94, 6.69], [-3.99, -0.5, 6.52], [-5.54, 1.6, 6.52], [-4.25, -3.15, 6.98], [-1.06, -0.79, 7.34], [-6.85, -5.07, 7.26], [-4.17, -3.08, 8.56], [-2.84, -2.1, 8.7], [-6.72, -4.97, 8.94], [-5.44, -2.5, 9.37], [-3.99, -4.47, 9.37], [-1.31, -0.97, 9.65], [-5.74, -4.24, 10.73], [-5.55, 2.54, 11.08], [-3.1, -0.78, 11.08], [-0.35, -0.26, 11.34], [-4.27, -3.16, 11.83], [-2.96, -2.19, 11.85], [-0.21, -0.15, 12.95], [-6.03, -4.46, 12.97], [-2.82, -2.09, 13.46], [-7.02, 0.39, 13.75], [-5.58, -1.56, 13.75], [-4.58, -3.38, 14.06], [-1.82, -1.35, 15.16], [-4.88, -5.12, 15.46], [-6.33, -3.17, 15.46], [-3.57, -2.64, 15.75], [-0.37, -0.27, 16.24], [-6.19, -4.58, 16.26], [-3.43, -2.54, 17.36], [-2.13, -1.57, 17.38], [-6.05, -4.47, 17.87], [-4.74, -1.99, 18.16], [-3.29, -3.94, 18.16], [-0.68, -0.5, 18.47], [-5.04, -3.73, 19.57], [-4.88, 3.03, 19.88], [-2.43, -0.29, 19.88], [-6.8, -5.03, 20.16], [-3.59, -2.66, 20.65], [-2.29, -1.69, 20.67], [-6.66, -4.92, 21.78], [-5.35, -3.96, 21.8], [-2.17, -1.6, 22.29], [-6.35, 0.9, 22.57], [-4.93, -1.07, 22.55], [-3.92, -2.87, 22.89], [-1.18, -0.84, 23.95], [-4.17, -4.55, 24.32], [-5.72, -2.66, 24.28], [-3.03, -2.0, 24.67], [-6.76, -5.1, 24.96], [-5.5, -4.05, 25.09], [-2.76, -1.97, 26.28], [-1.42, -1.04, 26.21], [-5.46, -3.96, 26.69], [-3.83, -1.26, 27.35], [-6.5, 1.85, 26.88], [-7.16, -5.06, 27.08], [-9.75, -7.21, 6.69], [-11.12, -5.77, 6.52], [-8.77, -8.94, 6.52], [-2.64, 2.13, 6.98], [-8.19, -6.06, 7.34], [-5.23, 0.2, 7.26], [-2.56, 2.19, 8.56], [-9.96, -7.37, 8.7], [-5.11, 0.3, 8.94], [-3.82, 2.77, 9.37], [-2.38, 0.81, 9.37], [-8.43, -6.24, 9.65], [-4.12, 1.03, 10.73], [-8.78, -8.01, 11.08], [-10.22, -6.05, 11.08], [-7.47, -5.53, 11.34], [-2.65, 2.11, 11.83], [-10.09, -7.46, 11.85], [-7.33, -5.42, 12.95], [-4.41, 0.81, 12.97], [-9.95, -7.36, 13.46], [-1.51, 0.39, 13.75], [-3.97, 3.71, 13.75], [-2.96, 1.89, 14.06], [-8.94, -6.62, 15.16], [-3.27, 0.15, 15.46], [-4.71, 2.1, 15.46], [-1.96, 2.63, 15.75], [-7.49, -5.54, 16.24], [-4.58, 0.69, 16.26], [-10.56, -7.81, 17.36], [-9.25, -6.84, 17.38], [-4.44, 0.8, 17.87], [-3.12, 3.28, 18.16], [-1.68, 1.33, 18.16], [-7.8, -5.77, 18.47], [-3.43, 1.54, 19.57], [-8.11, -7.51, 19.88], [-9.55, -5.56, 19.88], [-5.18, 0.24, 20.16], [-1.98, 2.61, 20.65], [-9.41, -6.96, 20.67], [-5.04, 0.35, 21.78], [-3.74, 1.31, 21.8], [-9.29, -6.87, 22.3], [-0.84, 0.88, 22.55], [-3.29, 4.21, 22.57], [-2.29, 2.39, 22.87], [-8.25, -6.18, 23.96], [-2.58, 0.68, 24.26], [-4.07, 2.61, 24.25], [-9.91, -7.57, 24.67], [-5.15, 0.18, 24.97], [-3.88, 1.22, 25.05], [-9.78, -7.44, 26.3], [-8.51, -6.41, 26.3], [-3.78, 1.32, 26.63], [-11.12, -6.85, 26.92], [-9.48, -8.73, 27.3], [-5.45, 0.21, 27.08], [-8.14, -1.94, 6.69], [-5.61, -5.77, 6.52], [-7.16, -3.67, 6.52], [-9.76, -3.15, 6.98], [-6.58, -0.79, 7.34], [-12.36, -5.07, 7.26], [-9.68, -3.08, 8.56], [-8.35, -2.1, 8.7], [-12.23, -4.97, 8.94], [-7.05, -7.77, 9.37], [-9.5, -4.47, 9.37], [-6.82, -0.97, 9.65], [-11.25, -4.24, 10.73], [-7.16, -2.73, 11.08], [-8.61, -0.78, 11.08], [-5.86, -0.26, 11.34], [-9.78, -3.16, 11.83], [-8.47, -2.19, 11.85], [-5.72, -0.15, 12.95], [-11.54, -4.46, 12.97], [-8.34, -2.09, 13.46], [-8.64, -4.88, 13.75], [-7.19, -6.83, 13.75], [-10.09, -3.38, 14.06], [-7.33, -1.35, 15.16], [-10.4, -5.12, 15.46], [-7.94, -8.44, 15.46], [-9.08, -2.64, 15.75], [-5.88, -0.27, 16.24], [-11.7, -4.58, 16.26], [-8.94, -2.54, 17.36], [-7.64, -1.57, 17.38], [-11.56, -4.47, 17.87], [-6.35, -7.27, 18.16], [-8.8, -3.94, 18.16], [-6.19, -0.5, 18.47], [-10.56, -3.73, 19.57], [-6.5, -2.24, 19.88], [-7.94, -0.29, 19.88], [-12.31, -5.03, 20.16], [-9.1, -2.66, 20.65], [-7.8, -1.69, 20.67], [-12.17, -4.92, 21.78], [-10.86, -3.96, 21.8], [-7.68, -1.59, 22.3], [-7.95, -4.38, 22.58], [-6.54, -6.35, 22.54], [-9.41, -2.89, 22.88], [-6.7, -0.84, 23.97], [-9.68, -4.67, 24.29], [-7.21, -7.97, 24.3], [-8.5, -1.98, 24.67], [-12.32, -5.03, 24.97], [-10.97, -4.11, 25.09], [-8.31, -1.95, 26.3], [-6.96, -1.03, 26.34], [-10.87, -4.11, 26.68], [-5.64, -6.64, 27.29], [-8.17, -3.42, 26.87], [-12.41, -5.42, 27.08], [-2.16, -2.58, 39.56], [-4.76, 0.93, 38.95], [-6.93, 0.67, 38.21], [-4.76, 0.93, 36.66], [-6.94, 0.67, 35.91], [-2.16, -2.59, 35.16], [-6.93, 0.69, 33.62], [-2.14, -2.57, 32.86], [-4.75, 0.91, 32.13], [-6.01, 2.7, 30.57], [-4.74, 0.86, 29.81], [-6.94, 0.65, 29.47], [-5.22, -4.84, 39.56], [-7.81, -1.33, 38.95], [-6.09, -6.86, 38.21], [-7.81, -1.33, 36.66], [-6.09, -6.86, 35.91], [-5.21, -4.85, 35.16], [-6.09, -6.88, 33.62], [-5.22, -4.87, 32.89], [-7.8, -1.35, 32.18], [-5.22, -4.96, 30.62], [-7.74, -1.4, 29.92], [-5.95, -6.91, 29.03], [-5.64, -1.08, 39.56], [-4.34, -2.84, 38.95], [-6.51, -3.09, 38.21], [-4.34, -2.84, 36.66], [-6.51, -3.09, 35.91], [-5.63, -1.09, 35.16], [-6.52, -3.1, 33.62], [-5.64, -1.08, 32.92], [-4.33, -2.84, 32.25], [-5.56, -1.11, 30.66], [-4.31, -2.91, 30.04], [-6.45, -3.14, 29.38], [-8.27, -7.1, 39.56], [-10.87, -3.59, 38.95], [-9.14, -9.11, 38.21], [-10.87, -3.59, 36.66], [-9.14, -9.12, 35.91], [-8.26, -7.11, 35.16], [-9.14, -9.11, 33.62], [-8.25, -7.12, 32.86], [-10.87, -3.6, 32.08], [-8.25, -7.13, 30.57], [-10.88, -3.6, 29.79], [-9.27, -8.96, 29.09], [-8.69, -3.34, 39.56], [-7.39, -5.1, 38.95], [-9.57, -5.35, 38.21], [-7.39, -5.1, 36.66], [-9.57, -5.35, 35.91], [-8.69, -3.34, 35.16], [-9.57, -5.36, 33.61], [-8.7, -3.36, 32.85], [-7.38, -5.12, 32.11], [-8.69, -3.39, 30.56], [-7.34, -5.18, 29.72], [-9.54, -5.36, 29.32], [-2.59, 1.18, 39.56], [-1.28, -0.58, 38.95], [-3.46, -0.83, 38.21], [-1.28, -0.58, 36.66], [-3.46, -0.83, 35.91], [-2.58, 1.17, 35.16], [-3.44, -0.82, 33.62], [-2.57, 1.16, 32.84], [-1.28, -0.57, 32.06], [-2.57, 1.14, 30.54], [-1.25, -0.57, 29.68], [-3.46, -0.93, 29.08], [-11.75, -5.6, 39.56], [-10.44, -7.36, 38.95], [-3.88, 2.93, 38.21], [-10.44, -7.36, 36.66], [-3.88, 2.93, 35.91], [-11.74, -5.6, 35.16], [-3.87, 2.93, 33.61], [-11.76, -5.59, 32.87], [-10.44, -7.36, 32.18], [-11.79, -5.55, 30.59], [-10.49, -7.31, 29.97], [-3.9, 2.88, 29.28]], "relaxed_positions_A": [[-2.62, -1.94, 6.69], [-3.99, -0.5, 6.52], [-5.54, 1.6, 6.52], [-4.25, -3.15, 6.98], [-1.06, -0.79, 7.34], [-6.85, -5.07, 7.26], [-4.17, -3.08, 8.56], [-2.84, -2.1, 8.7], [-6.72, -4.97, 8.94], [-5.44, -2.5, 9.37], [-3.99, -4.47, 9.37], [-1.31, -0.97, 9.65], [-5.74, -4.24, 10.73], [-5.55, 2.54, 11.08], [-3.1, -0.78, 11.08], [-0.35, -0.26, 11.34], [-4.27, -3.16, 11.83], [-2.96, -2.19, 11.85], [-0.21, -0.15, 12.95], [-6.03, -4.46, 12.97], [-2.82, -2.09, 13.46], [-7.02, 0.39, 13.75], [-5.58, -1.56, 13.75], [-4.58, -3.38, 14.06], [-1.82, -1.35, 15.16], [-4.88, -5.12, 15.46], [-6.33, -3.17, 15.46], [-3.57, -2.64, 15.75], [-0.37, -0.27, 16.24], [-6.19, -4.58, 16.26], [-3.43, -2.54, 17.36], [-2.13, -1.57, 17.38], [-6.05, -4.47, 17.87], [-4.74, -1.99, 18.16], [-3.29, -3.94, 18.16], [-0.68, -0.5, 18.47], [-5.04, -3.73, 19.57], [-4.88, 3.03, 19.88], [-2.43, -0.29, 19.88], [-6.8, -5.03, 20.16], [-3.59, -2.66, 20.65], [-2.29, -1.69, 20.67], [-6.66, -4.92, 21.78], [-5.35, -3.96, 21.8], [-2.17, -1.6, 22.29], [-6.35, 0.9, 22.57], [-4.93, -1.07, 22.54], [-3.91, -2.87, 22.9], [-1.17, -0.83, 23.96], [-4.17, -4.55, 24.31], [-5.71, -2.66, 24.28], [-3.03, -2.0, 24.68], [-6.76, -5.09, 24.94], [-5.51, -4.05, 25.09], [-2.74, -1.96, 26.28], [-1.4, -1.03, 26.2], [-5.45, -3.98, 26.69], [-3.82, -1.26, 27.36], [-6.47, 1.85, 26.88], [-7.16, -5.07, 27.1], [-9.75, -7.21, 6.69], [-11.12, -5.77, 6.52], [-8.77, -8.94, 6.52], [-2.64, 2.13, 6.98], [-8.19, -6.06, 7.34], [-5.23, 0.2, 7.26], [-2.56, 2.19, 8.56], [-9.96, -7.37, 8.7], [-5.11, 0.3, 8.94], [-3.82, 2.77, 9.37], [-2.38, 0.81, 9.37], [-8.43, -6.24, 9.65], [-4.12, 1.03, 10.73], [-8.78, -8.01, 11.08], [-10.22, -6.05, 11.08], [-7.47, -5.53, 11.34], [-2.65, 2.11, 11.83], [-10.09, -7.46, 11.85], [-7.33, -5.42, 12.95], [-4.41, 0.81, 12.97], [-9.95, -7.36, 13.46], [-1.51, 0.39, 13.75], [-3.97, 3.71, 13.75], [-2.96, 1.89, 14.06], [-8.94, -6.62, 15.16], [-3.27, 0.15, 15.46], [-4.71, 2.1, 15.46], [-1.96, 2.63, 15.75], [-7.49, -5.54, 16.24], [-4.58, 0.69, 16.26], [-10.56, -7.81, 17.36], [-9.25, -6.84, 17.38], [-4.44, 0.8, 17.87], [-3.12, 3.28, 18.16], [-1.68, 1.33, 18.16], [-7.8, -5.77, 18.47], [-3.43, 1.54, 19.57], [-8.11, -7.51, 19.88], [-9.55, -5.56, 19.88], [-5.18, 0.24, 20.16], [-1.98, 2.61, 20.65], [-9.41, -6.96, 20.67], [-5.04, 0.35, 21.78], [-3.74, 1.31, 21.8], [-9.28, -6.87, 22.29], [-0.85, 0.88, 22.54], [-3.28, 4.21, 22.56], [-2.28, 2.39, 22.89], [-8.25, -6.17, 23.97], [-2.59, 0.68, 24.25], [-4.07, 2.61, 24.24], [-9.91, -7.57, 24.65], [-5.16, 0.18, 24.96], [-3.89, 1.21, 25.04], [-9.78, -7.42, 26.28], [-8.52, -6.39, 26.27], [-3.78, 1.3, 26.63], [-11.15, -6.85, 26.86], [-9.48, -8.72, 27.27], [-5.45, 0.22, 27.11], [-8.14, -1.94, 6.69], [-5.61, -5.77, 6.52], [-7.16, -3.67, 6.52], [-9.76, -3.15, 6.98], [-6.58, -0.79, 7.34], [-12.36, -5.07, 7.26], [-9.68, -3.08, 8.56], [-8.35, -2.1, 8.7], [-12.23, -4.97, 8.94], [-7.05, -7.77, 9.37], [-9.5, -4.47, 9.37], [-6.82, -0.97, 9.65], [-11.25, -4.24, 10.73], [-7.16, -2.73, 11.08], [-8.61, -0.78, 11.08], [-5.86, -0.26, 11.34], [-9.78, -3.16, 11.83], [-8.47, -2.19, 11.85], [-5.72, -0.15, 12.95], [-11.54, -4.46, 12.97], [-8.34, -2.09, 13.46], [-8.64, -4.88, 13.75], [-7.19, -6.83, 13.75], [-10.09, -3.38, 14.06], [-7.33, -1.35, 15.16], [-10.4, -5.12, 15.46], [-7.94, -8.44, 15.46], [-9.08, -2.64, 15.75], [-5.88, -0.27, 16.24], [-11.7, -4.58, 16.26], [-8.94, -2.54, 17.36], [-7.64, -1.57, 17.38], [-11.56, -4.47, 17.87], [-6.35, -7.27, 18.16], [-8.8, -3.94, 18.16], [-6.19, -0.5, 18.47], [-10.56, -3.73, 19.57], [-6.5, -2.24, 19.88], [-7.94, -0.29, 19.88], [-12.31, -5.03, 20.16], [-9.1, -2.66, 20.65], [-7.8, -1.69, 20.67], [-12.17, -4.92, 21.78], [-10.86, -3.96, 21.8], [-7.68, -1.59, 22.3], [-7.96, -4.38, 22.56], [-6.53, -6.35, 22.53], [-9.4, -2.89, 22.9], [-6.69, -0.83, 23.98], [-9.69, -4.67, 24.26], [-7.21, -7.97, 24.28], [-8.5, -1.99, 24.68], [-12.33, -5.02, 24.95], [-10.97, -4.11, 25.07], [-8.3, -1.95, 26.31], [-6.96, -1.02, 26.32], [-10.86, -4.11, 26.66], [-5.66, -6.66, 27.28], [-8.14, -3.42, 26.89], [-12.4, -5.4, 27.09], [-2.17, -2.63, 39.6], [-4.77, 0.88, 39.0], [-6.95, 0.63, 38.25], [-4.77, 0.88, 36.7], [-6.95, 0.63, 35.95], [-2.17, -2.63, 35.2], [-6.94, 0.66, 33.65], [-2.17, -2.61, 32.89], [-4.76, 0.89, 32.16], [-6.02, 2.69, 30.58], [-4.75, 0.84, 29.85], [-6.96, 0.61, 29.48], [-5.23, -4.89, 39.6], [-7.83, -1.38, 39.0], [-6.1, -6.9, 38.25], [-7.82, -1.38, 36.7], [-6.1, -6.9, 35.95], [-5.22, -4.89, 35.2], [-6.11, -6.9, 33.65], [-5.23, -4.89, 32.93], [-7.83, -1.38, 32.23], [-5.24, -4.96, 30.63], [-7.78, -1.41, 29.98], [-5.98, -6.94, 29.03], [-5.65, -1.12, 39.6], [-4.35, -2.88, 39.0], [-6.52, -3.13, 38.25], [-4.35, -2.88, 36.7], [-6.53, -3.13, 35.95], [-5.64, -1.13, 35.2], [-6.54, -3.13, 33.65], [-5.65, -1.11, 32.95], [-4.36, -2.87, 32.26], [-5.59, -1.13, 30.67], [-4.32, -2.9, 30.03], [-6.48, -3.14, 29.41], [-8.28, -7.14, 39.6], [-10.88, -3.63, 39.0], [-9.15, -9.16, 38.25], [-10.88, -3.63, 36.7], [-9.16, -9.16, 35.95], [-8.27, -7.15, 35.2], [-9.16, -9.14, 33.65], [-8.28, -7.14, 32.91], [-10.89, -3.62, 32.14], [-8.28, -7.15, 30.59], [-10.93, -3.63, 29.84], [-9.3, -8.93, 29.06], [-8.7, -3.38, 39.6], [-7.4, -5.14, 39.0], [-9.58, -5.39, 38.25], [-7.4, -5.14, 36.7], [-9.58, -5.39, 35.95], [-8.7, -3.39, 35.2], [-9.59, -5.38, 33.64], [-8.71, -3.39, 32.9], [-7.4, -5.15, 32.14], [-8.72, -3.41, 30.59], [-7.35, -5.19, 29.78], [-9.56, -5.36, 29.32], [-2.6, 1.14, 39.6], [-1.3, -0.62, 39.0], [-3.47, -0.87, 38.25], [-1.29, -0.62, 36.7], [-3.47, -0.88, 35.95], [-2.59, 1.13, 35.2], [-3.46, -0.85, 33.65], [-2.59, 1.15, 32.9], [-1.3, -0.59, 32.1], [-2.58, 1.13, 30.57], [-1.24, -0.56, 29.74], [-3.45, -0.91, 29.09], [-11.76, -5.64, 39.6], [-10.46, -7.4, 39.0], [-3.89, 2.89, 38.25], [-10.45, -7.4, 36.7], [-3.9, 2.89, 35.95], [-11.75, -5.65, 35.2], [-3.9, 2.91, 33.64], [-11.78, -5.61, 32.94], [-10.46, -7.38, 32.23], [-11.78, -5.58, 30.67], [-10.51, -7.32, 30.0], [-3.92, 2.87, 29.28]], "largest_force_eV_per_A": 0.074}, "run_times": ["structure search with the learned potential PET-MAD and D3 (264 atoms): 889 s on 16 vCPUs (AMD EPYC).", "r²SCAN+rVV10 potentials and edges of a bulk crystal in our DFT code (12 atoms): 7 s on 16 vCPUs (AMD EPYC).", "HSE06 band edges of a bulk crystal in our DFT code (12 atoms): 29 s on 16 vCPUs (Intel Xeon).", "r²SCAN+rVV10 relaxation of a slab in our DFT code, 3 runs (84 to 264 atoms): 79 to 2,030 s each on 16 vCPUs (AMD EPYC, Intel Xeon).", "r²SCAN+rVV10 single point of a slab in our DFT code (264 atoms): 506 s on 60 vCPUs (AMD EPYC).", "r²SCAN+rVV10 single point of a slab in our DFT code, 2 runs (84 to 180 atoms): 104 to 329 s each on 16 vCPUs (AMD EPYC)."]}